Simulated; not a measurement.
{"subject": "Diffusion of O as an interstitial along the coincidence interface of B20 CoSi(001) with Ti-terminated TiN(111)", "series": ["Interstitials diffusing along the coincidence interface of B20 CoSi(001) with Ti-terminated TiN(111), in which the moving element changes", "Diffusion of O as an interstitial along interfaces of CoSi (B20), in which the liner or cap changes"], "method": "Plane-wave PAW r²SCAN, at a cutoff of 540 eV, with no spin–orbit coupling, zero-point energy, tunnelling or entropy. The periodic cell has 249 sites and one defect, 8.8 Å from its images. Its size is fixed, as are the atoms at its second interface, 13.7 Å away through the CoSi and 9.4 Å on the other side. The perfect crystal's cell has 128 sites, and meshes that are about as dense. A learned potential proposed the defect's forms and the hops between them, some of several atoms at once, from 4.5 Å into the CoSi, where heights are negative, to 1.0 Å beyond the interface. The guest wasn't tried on the sites of the TiN or inside that, where it may lie lower. An optimiser of ours then relaxed on r²SCAN's forces the forms that might be lowest, and the forms and saddles of the lowest routes, aiming at 0.03 eV/Å, on 3 k-points and with a Gaussian smearing of 0.25 eV. Those runs had no spin. Hops in which atoms pass from site to site in a ring round the cell, or that take an antisite about half its width from the rest of the defect, were left out. Each relaxed hop was traced from end to end, in steps that move no atom by more than about 1 Å, so a short one may have no points but its ends and its top. No frequencies were calculated. Each energy is a single point on 22 k-points, with a search for lower electronic states, extrapolated from a smearing of 0.15 eV. There the program solves a few k-points and interpolates to the rest, and the search's trials take a coarser mesh. The other methods are such single points on r²SCAN's deciding structures, on 22 k-points, scaled to their own volume of CoSi: PBEsol (510 eV, lengths × 1.0007) and RPBE (510 eV, lengths × 1.0174). Lengths, charges and moments are r²SCAN's. A route is a chain of hops that carries O on without end, at least partly along the named direction, and its migration barrier is its highest point over that defect's lowest form. Each migration barrier counts from the lowest state in its own cell, so where the interface binds the mover it can have a higher one than the crystal and still carry more.", "known_errors": "In random cases without a gap, a second search, twice as hard and on another potential, changed the easiest direction's value by 0.03 eV on average (2% of the mean value), and by over 0.1 eV in 4 of 32, and the other direction's by 0.02 eV on average (1% of the mean value), and by over 0.1 eV in 3 of 32. In tests, mostly of metals' grain boundaries, a new search in a cell of about twice the area changed the easiest direction's value by 0.15 eV on average (8% of the mean value), and by over 0.1 eV in 7 of 12, and the other direction's by 0.13 eV on average (6% of the mean value), and by over 0.1 eV in 3 of 11. One ordered boundary or interface at 0 K isn't a real one, which is more disordered and has many routes.", "lab_check": "This sort missed its lab check, of activation energies along wires' interfaces. Differences between liners or caps were off by 0.39 eV, or 128% of their measured size. Real liners and caps are often amorphous, and ours are crystals.", "clean_interface": {"method": "r²SCAN", "surface_cells_of_wire_and_partner": [6, 15], "angle_between_their_shortest_lattice_vectors_deg": 0.0, "wire_strain_percent": 0, "partner_principal_strains_percent": [1.5, -2.4], "wire_thickness_A": 13.7, "partner_thickness_A": 9.4, "wire_atoms_in_a_full_layer": 24, "wire_atoms_added_at_the_interface": 0, "wires_outer_layers": [{"atoms": 24, "spacing_from_the_partners_first_layer_A": 2.4}], "pairs_across_the_interface": {"Co-N": {"shortest_A": 3.25}, "Co-Ti": {"shortest_A": 2.31, "within_3.43_A": {"pairs_per_nm2": 25.2, "mean_A": 2.88}}, "Si-N": {"shortest_A": 3.25}, "Si-Ti": {"shortest_A": 2.39, "within_3.25_A": {"pairs_per_nm2": 22.6, "mean_A": 2.79}}}, "work_of_separation_J_m2": 3.92, "work_of_parting_one_layer_within_the_wire_J_m2": 3.14, "doubts": ["Some of these results are doubtful; see the notes after them."], "found_by": "learned potentials' searches over translations and the number of the wire's formula units, with the lowest forms relaxed in r²SCAN. The orientation and termination were chosen, and the interface was kept sharp.", "notes_on_the_results": {"doubts": ["It has an electronic state 0.20 eV a cell below the one in which it was relaxed."]}}, "doubts": ["Some of these results are doubtful; see the notes after them."], "in_the_perfect_crystal": [{"defect": "O as an interstitial", "searched": {"PET-MAD": {"starts": 31, "forms": 3, "paths": 49}, "r²SCAN": {"forms": 2, "paths": 6, "further_tops_looked_at": 8}}, "forms": [{"form": "A", "O": {"neighbours_A": {"Si": [1.7, 1.72], "Co": [1.83, 1.87]}, "next_atom_beyond_those_A": 2.6, "Voronoi_volume_A3": 7.9, "Bader_charge_e": -1.62, "moment_muB": 0.04}, "over_the_lowest_form_eV": {"r²SCAN": 0.0}}], "main_hops": [{"hop": 1, "between_forms": ["A", "A"], "atoms_that_move_A": [["O", 2.36]], "O_at_the_top": {"neighbours_A": {"Si": [1.65, 1.78], "Co": [1.82]}, "next_atom_beyond_those_A": 2.18, "Voronoi_volume_A3": 7.9, "Bader_charge_e": -1.61, "moment_muB": 0.04}, "top_over_its_two_ends_eV": {"r²SCAN": [1.1, 1.1]}, "top_over_the_lowest_form_eV": {"r²SCAN": 1.1}}, {"hop": 2, "between_forms": ["A", "A"], "atoms_that_move_A": [["O", 1.87]], "O_at_the_top": {"neighbours_A": {"Si": [1.65, 1.97, 2.22], "Co": [1.78, 1.89]}, "next_atom_beyond_those_A": 2.78, "Voronoi_volume_A3": 8.1, "Bader_charge_e": -1.6, "moment_muB": 0.04}, "top_over_its_two_ends_eV": {"r²SCAN": [1.12, 1.12]}, "top_over_the_lowest_form_eV": {"r²SCAN": 1.12}}], "lowest_route_in_any_direction": {"hops_in_a_repeat": 8, "repeat_A": 4.38, "highest_hop": 2, "migration_barrier_eV": {"r²SCAN": 1.12, "PBEsol": 0.97, "RPBE": 0.93}}}], "at_the_interface": [{"defect": "O as an interstitial", "searched": {"PET-MAD": {"starts": 224, "forms": 59, "paths": 304}, "r²SCAN": {"forms": 22, "paths": 18, "further_tops_looked_at": 16}}, "forms": [{"form": "A", "O": {"height_A": 0.05, "neighbours_A": {"Si": [1.74], "Ti": [2.01, 2.02, 2.06], "Co": [2.28]}, "next_atom_beyond_those_A": 2.72, "Voronoi_volume_A3": 9.6, "Bader_charge_e": -1.53, "moment_muB": -0.03}, "over_the_lowest_form_eV": {"r²SCAN": 0.0}}, {"form": "B", "O": {"height_A": 0.22, "neighbours_A": {"Co": [1.83], "Ti": [1.91, 1.95, 1.96]}, "next_atom_beyond_those_A": 2.59, "Voronoi_volume_A3": 9.6, "Bader_charge_e": -1.24, "moment_muB": -0.0}, "over_the_lowest_form_eV": {"r²SCAN": 0.17}}, {"form": "C", "O": {"height_A": 0.15, "neighbours_A": {"Co": [1.87], "Ti": [1.91, 1.96, 2.0]}, "next_atom_beyond_those_A": 2.44, "Voronoi_volume_A3": 9.5, "Bader_charge_e": -1.26, "moment_muB": -0.02}, "over_the_lowest_form_eV": {"r²SCAN": 0.25}}, {"form": "D", "O": {"height_A": -0.07, "neighbours_A": {"Si": [1.74], "Ti": [2.01, 2.03, 2.11], "Co": [2.09], "N": [2.42]}, "next_atom_beyond_those_A": 2.78, "Voronoi_volume_A3": 9.2, "Bader_charge_e": -1.52, "moment_muB": -0.03}, "over_the_lowest_form_eV": {"r²SCAN": 0.31}}, {"form": "E", "O": {"height_A": 0.0, "neighbours_A": {"Si": [1.77], "Ti": [1.95, 2.04, 2.18], "Co": [2.27]}, "next_atom_beyond_those_A": 2.58, "Voronoi_volume_A3": 9.6, "Bader_charge_e": -1.5, "moment_muB": 0.01}, "over_the_lowest_form_eV": {"r²SCAN": 0.56}}, {"form": "F", "O": {"height_A": 0.02, "neighbours_A": {"Si": [1.77], "Ti": [1.99, 1.99, 2.18], "Co": [2.1]}, "next_atom_beyond_those_A": 2.68, "Voronoi_volume_A3": 9.3, "Bader_charge_e": -1.51, "moment_muB": -0.01}, "over_the_lowest_form_eV": {"r²SCAN": 0.56}}, {"form": "G", "O": {"height_A": 0.06, "neighbours_A": {"Si": [1.79], "Ti": [1.93, 1.95, 2.15]}, "next_atom_beyond_those_A": 2.56, "Voronoi_volume_A3": 9.7, "Bader_charge_e": -1.48, "moment_muB": -0.0}, "over_the_lowest_form_eV": {"r²SCAN": 0.62}}, {"form": "H", "O": {"height_A": 0.2, "neighbours_A": {"Ti": [1.89, 1.93, 2.04], "Co": [1.91]}, "next_atom_beyond_those_A": 2.49, "Voronoi_volume_A3": 9.4, "Bader_charge_e": -1.25, "moment_muB": 0.01}, "over_the_lowest_form_eV": {"r²SCAN": 0.83}}, {"form": "I", "O": {"height_A": 0.19, "neighbours_A": {"Co": [1.78], "Ti": [1.9, 1.91, 2.01], "N": [2.28], "Si": [2.35]}, "next_atom_beyond_those_A": 2.76, "Voronoi_volume_A3": 9.1, "Bader_charge_e": -1.27, "moment_muB": -0.0}, "over_the_lowest_form_eV": {"r²SCAN": 1.14}}, {"form": "J", "O": {"height_A": 0.04, "neighbours_A": {"Co": [1.89, 2.26], "Ti": [1.96, 1.97, 2.07], "N": [2.32]}, "next_atom_beyond_those_A": 2.62, "Voronoi_volume_A3": 9.3, "Bader_charge_e": -1.26, "moment_muB": -0.01}, "over_the_lowest_form_eV": {"r²SCAN": 1.15}}, {"form": "K", "O": {"height_A": 0.02, "neighbours_A": {"Si": [1.71], "Co": [1.9], "Ti": [1.99, 2.02, 2.06], "N": [2.31]}, "next_atom_beyond_those_A": 2.81, "Voronoi_volume_A3": 8.6, "Bader_charge_e": -1.54, "moment_muB": -0.0}, "over_the_lowest_form_eV": {"r²SCAN": 1.18}}, {"form": "L", "O": {"height_A": -0.08, "neighbours_A": {"Co": [1.92, 2.08], "Ti": [1.96, 2.01, 2.09]}, "next_atom_beyond_those_A": 2.39, "Voronoi_volume_A3": 8.7, "Bader_charge_e": -1.28, "moment_muB": -0.03}, "over_the_lowest_form_eV": {"r²SCAN": 1.32}}], "main_hops": [{"hop": 1, "between_forms": ["B", "L"], "atoms_that_move_A": [["O", 1.79]], "O_at_the_top": {"height_A": 0.08, "neighbours_A": {"Co": [1.82], "Ti": [1.85, 1.89]}, "next_atom_beyond_those_A": 2.34, "Voronoi_volume_A3": 9.9, "Bader_charge_e": -1.23, "moment_muB": -0.0}, "top_over_its_two_ends_eV": {"r²SCAN": [1.38, 0.23]}, "top_over_the_lowest_form_eV": {"r²SCAN": 1.56}}, {"hop": 2, "between_forms": ["K", "E"], "atoms_that_move_A": [["O", 1.66]], "O_at_the_top": {"height_A": -0.1, "neighbours_A": {"Si": [1.75], "Co": [1.95], "Ti": [1.96, 2.04]}, "next_atom_beyond_those_A": 2.44, "Voronoi_volume_A3": 9.5, "Bader_charge_e": -1.54, "moment_muB": -0.0}, "top_over_its_two_ends_eV": {"r²SCAN": [0.49, 1.11]}, "top_over_the_lowest_form_eV": {"r²SCAN": 1.67}}, {"hop": 3, "between_forms": ["B", "K"], "atoms_that_move_A": [["O", 1.69]], "O_at_the_top": {"height_A": 0.09, "neighbours_A": {"Co": [1.8], "Ti": [1.91, 1.92], "Si": [1.99]}, "next_atom_beyond_those_A": 2.36, "Voronoi_volume_A3": 9.3, "Bader_charge_e": -1.34, "moment_muB": -0.02}, "top_over_its_two_ends_eV": {"r²SCAN": [1.57, 0.56]}, "top_over_the_lowest_form_eV": {"r²SCAN": 1.74}}, {"hop": 4, "between_forms": ["A", "L"], "atoms_that_move_A": [["O", 1.65]], "O_at_the_top": {"height_A": -0.14, "neighbours_A": {"Ti": [1.92, 1.95], "Co": [1.94]}, "next_atom_beyond_those_A": 2.3, "Voronoi_volume_A3": 9.6, "Bader_charge_e": -1.24, "moment_muB": 0.02}, "top_over_its_two_ends_eV": {"r²SCAN": [1.82, 0.5]}, "top_over_the_lowest_form_eV": {"r²SCAN": 1.82}}, {"hop": 5, "between_forms": ["H", "I"], "atoms_that_move_A": [["O", 1.92]], "O_at_the_top": {"height_A": -0.05, "neighbours_A": {"Co": [1.87, 1.97], "Ti": [1.89, 1.96]}, "next_atom_beyond_those_A": 2.51, "Voronoi_volume_A3": 9.4, "Bader_charge_e": -1.24, "moment_muB": -0.02}, "top_over_its_two_ends_eV": {"r²SCAN": [1.02, 0.71]}, "top_over_the_lowest_form_eV": {"r²SCAN": 1.85}}, {"hop": 6, "between_forms": ["J", "C"], "atoms_that_move_A": [["O", 2.02]], "O_at_the_top": {"height_A": -0.06, "neighbours_A": {"Ti": [1.83, 1.96], "Co": [1.89]}, "next_atom_beyond_those_A": 2.47, "Voronoi_volume_A3": 10.1, "Bader_charge_e": -1.2, "moment_muB": -0.01}, "top_over_its_two_ends_eV": {"r²SCAN": [0.79, 1.69]}, "top_over_the_lowest_form_eV": {"r²SCAN": 1.94}}, {"hop": 7, "between_forms": ["D", "F"], "atoms_that_move_A": [["O", 1.91]], "O_at_the_top": {"height_A": -0.1, "neighbours_A": {"Ti": [1.92, 2.01], "Si": [2.02, 2.1], "Co": [2.3]}, "next_atom_beyond_those_A": 2.56, "Voronoi_volume_A3": 9.6, "Bader_charge_e": -1.43, "moment_muB": -0.0}, "top_over_its_two_ends_eV": {"r²SCAN": [1.83, 1.58]}, "top_over_the_lowest_form_eV": {"r²SCAN": 2.14}}, {"hop": 8, "between_forms": ["C", "G"], "atoms_that_move_A": [["O", 2.98]], "O_at_the_top": {"height_A": -0.01, "neighbours_A": {"Si": [1.81], "Co": [1.83], "Ti": [1.85, 2.07]}, "next_atom_beyond_those_A": 2.44, "Voronoi_volume_A3": 9.6, "Bader_charge_e": -1.48, "moment_muB": -0.0}, "top_over_its_two_ends_eV": {"r²SCAN": [1.89, 1.52]}, "top_over_the_lowest_form_eV": {"r²SCAN": 2.14}}], "lowest_route_along_[100]": {"hops_in_a_repeat": 8, "repeat_A": {"[100]": 8.76, "[010]": 0.0}, "highest_hop": 4, "migration_barrier_eV": {"r²SCAN": 1.82, "PBEsol": 1.58, "RPBE": 1.56}}, "lowest_route_along_[010]": {"hops_in_a_repeat": 11, "repeat_A": {"[100]": 4.38, "[010]": 13.15}, "highest_hop": 8, "migration_barrier_eV": {"r²SCAN": 2.14, "PBEsol": 1.95, "RPBE": 1.85}}}], "result": {"in the perfect crystal": {"migration_barrier_eV": {"r²SCAN": 1.12, "PBEsol": 0.97, "RPBE": 0.93}}, "along [100]": {"migration_barrier_eV": {"r²SCAN": 1.82, "PBEsol": 1.58, "RPBE": 1.56}}, "along [010]": {"migration_barrier_eV": {"r²SCAN": 2.14, "PBEsol": 1.95, "RPBE": 1.85}}, "segregation_energy_eV_negative_if_bound": {"r²SCAN": -4.01, "PBEsol": -3.98, "RPBE": -3.76}, "easiest_top_over_the_lowest_state_in_the_perfect_crystal_eV": {"r²SCAN": -2.19, "PBEsol": -2.4, "RPBE": -2.2}, "easiest_direction_less_the_perfect_crystal_eV": {"r²SCAN": 0.71, "PBEsol": 0.61, "RPBE": 0.63}, "agreement": "The methods agree on the sign. In r²SCAN, PBEsol and RPBE the migration barrier is higher along the interface. They span 0.10 eV, or 14% of the largest.", "with_the_segregation_energy_counted": {"about": "That difference plus the segregation energy is the change in the activation energy of the flux that this defect carries, while it's dilute and in equilibrium with the perfect crystal. A strongly bound one soon fills its sites, and then gains less. Another defect may carry more.", "easiest_direction_less_the_perfect_crystal_eV": {"r²SCAN": -3.3, "PBEsol": -3.37, "RPBE": -3.13}, "agreement": "The methods agree on the sign. In r²SCAN, PBEsol and RPBE that flux has a lower activation energy along the interface. They span 0.24 eV, or 7% of the largest."}, "log10_rates": {"about": "The common logarithm of (kT/h) exp(−E/kT), per second, with that migration barrier as E. The prefactor is assumed, and entropies and correlation are left out, so it may be off by a few powers of ten. It's for a defect that is already there.", "at_100_C": {"easiest direction": {"r²SCAN": -11.7, "PBEsol": -8.4, "RPBE": -8.2, "spread": 3.5}, "perfect crystal": {"r²SCAN": -2.2, "PBEsol": -0.2, "RPBE": 0.3, "spread": 2.5}}, "at_400_C": {"easiest direction": {"r²SCAN": -0.5, "PBEsol": 1.3, "RPBE": 1.5, "spread": 2.0}, "perfect crystal": {"r²SCAN": 4.8, "PBEsol": 5.9, "RPBE": 6.2, "spread": 1.4}}}}, "structures": {"of": "O as an interstitial, at the interface, relaxed in r²SCAN", "cell_A": [[8.7644, 0.0, 0.0], [-4.3822, 13.1466, 0.0], [-0.7296, 0.1152, 23.0593]], "interface_at_z_A": 11.53, "symbols": "Co Co Co Co Co Co Si Si Si Si Si Si Si Si Si Si Si Si Co Co Co Co Co Co N N N N N N N N N N N N N N N Ti Ti Ti Ti Ti Ti Ti Ti Ti Ti Ti Ti Ti Ti Ti Co Co Co Co Co Co Si Si Si Si Si Si Si Si Si Si Si Si Co Co Co Co Co Co Co Co Co Co Co Co Si Si Si Si Si Si Si Si Si Si Si Si Co Co Co Co Co Co Co Co Co Co Co Co Si Si Si Si Si Si Si Si Si Si Si Si Co Co Co Co Co Co Co Co Co Co Co Co Si Si Si Si Si Si Si Si Si Si Si Si Co Co Co Co Co Co Co Co Co Co Co Co Si Si Si Si Si Si Si Si Si Si Si Si Co Co Co Co Co Co Ti Ti Ti Ti Ti Ti Ti Ti Ti Ti Ti Ti Ti Ti Ti N N N N N N N N N N N N N N N Ti Ti Ti Ti Ti Ti Ti Ti Ti Ti Ti Ti Ti Ti Ti N N N N N N N N N N N N N N N Ti Ti Ti Ti Ti Ti Ti Ti Ti Ti Ti Ti Ti Ti Ti O", "lowest_form_A": [[3.41, 12.78, 21.88], [-0.92, 4.05, 21.73], [-0.78, 8.61, 21.86], [-0.72, 12.82, 21.89], [3.56, 4.15, 21.72], [3.52, 8.7, 21.86], [2.47, 10.73, 22.03], [6.92, 1.78, 21.87], [-1.69, 6.35, 21.82], [-1.67, 10.73, 22.0], [2.73, 1.84, 21.8], [2.69, 6.47, 21.8], [-3.06, 12.84, 22.18], [1.31, 4.17, 22.2], [1.33, 8.51, 22.61], [1.31, 12.81, 22.71], [5.69, 4.06, 22.4], [-3.04, 8.52, 22.39], [-3.93, 10.73, 22.68], [0.44, 1.92, 22.49], [0.45, 6.37, 22.61], [0.4, 10.7, 22.89], [4.8, 1.92, 22.72], [4.85, 6.37, 22.59], [-1.47, 6.17, 18.58], [-0.01, 8.82, 18.67], [0.01, 3.61, 18.57], [1.44, 6.21, 18.6], [2.9, 8.77, 18.66], [1.45, 1.0, 18.62], [2.92, 3.53, 18.58], [4.36, 6.16, 18.62], [-2.94, 8.82, 18.68], [-1.48, 11.44, 18.7], [4.38, 0.95, 18.68], [5.82, 3.57, 18.63], [1.46, 11.47, 18.73], [7.29, 0.95, 18.64], [-4.36, 11.51, 18.67], [5.84, 5.3, 19.82], [-1.47, 7.9, 19.74], [-1.44, 2.77, 19.66], [-0.02, 5.35, 19.8], [1.44, 7.9, 19.91], [0.0, 0.12, 19.78], [1.45, 2.79, 19.82], [2.9, 5.27, 19.65], [4.34, 7.86, 19.83], [-2.95, 10.54, 19.85], [2.88, 0.1, 19.75], [4.37, 2.69, 19.84], [-0.01, 10.6, 19.94], [1.47, 13.24, 19.92], [2.97, 10.55, 19.71], [3.36, 9.65, 1.01], [7.77, 0.88, 0.94], [-1.03, 5.25, 0.84], [-1.06, 9.61, 0.97], [3.31, 0.84, 0.85], [3.34, 5.26, 0.8], [4.26, 11.87, 1.02], [-0.13, 3.1, 0.88], [-0.15, 7.5, 0.95], [-0.19, 11.88, 1.05], [4.19, 3.12, 0.89], [4.25, 7.51, 0.93], [-3.17, 9.68, 1.77], [1.22, 0.91, 1.69], [1.22, 5.28, 1.67], [1.21, 9.66, 1.86], [5.58, 0.92, 1.78], [5.59, 5.29, 1.66], [-2.3, 11.82, 1.87], [2.08, 3.04, 1.76], [2.1, 7.43, 1.81], [2.1, 11.83, 1.9], [6.49, 3.05, 1.78], [-2.3, 7.44, 1.8], [4.29, 12.76, 3.13], [-0.1, 3.98, 3.03], [-0.12, 8.34, 3.11], [-0.12, 12.76, 3.14], [4.27, 3.98, 3.03], [4.28, 8.35, 3.1], [3.42, 10.51, 3.2], [7.79, 1.75, 3.13], [-0.98, 6.1, 3.09], [-0.99, 10.5, 3.19], [3.39, 1.74, 3.11], [3.41, 6.11, 3.09], [-2.36, 12.69, 3.98], [2.03, 3.92, 3.9], [2.04, 8.3, 3.96], [2.03, 12.69, 4.0], [6.42, 3.93, 3.9], [-2.34, 8.3, 3.95], [-3.21, 10.55, 4.04], [1.17, 1.78, 3.99], [1.16, 6.16, 3.96], [1.16, 10.55, 4.05], [5.54, 1.78, 3.99], [5.54, 6.16, 3.96], [3.36, 9.63, 5.31], [7.75, 0.87, 5.28], [-1.02, 5.24, 5.23], [-1.03, 9.63, 5.32], [3.35, 0.86, 5.28], [3.35, 5.24, 5.22], [4.24, 11.87, 5.37], [-0.16, 3.1, 5.29], [-0.15, 7.48, 5.32], [-0.16, 11.86, 5.37], [4.22, 3.1, 5.28], [4.24, 7.49, 5.31], [-3.16, 9.68, 6.19], [1.2, 0.91, 6.16], [1.21, 5.3, 6.09], [1.22, 9.68, 6.18], [5.6, 0.9, 6.14], [5.61, 5.29, 6.08], [-2.3, 11.81, 6.25], [2.08, 3.04, 6.15], [2.08, 7.45, 6.17], [2.1, 11.81, 6.23], [6.48, 3.04, 6.15], [-2.29, 7.44, 6.18], [4.3, 12.75, 7.5], [-0.1, 3.98, 7.4], [-0.09, 8.36, 7.47], [-0.07, 12.72, 7.48], [4.29, 3.98, 7.37], [4.3, 8.36, 7.47], [3.43, 10.51, 7.61], [7.81, 1.74, 7.56], [-0.97, 6.12, 7.51], [-0.97, 10.49, 7.61], [3.39, 1.72, 7.5], [3.41, 6.13, 7.42], [-2.38, 12.67, 8.39], [2.01, 3.92, 8.24], [2.05, 8.3, 8.34], [2.1, 12.68, 8.36], [6.45, 3.93, 8.26], [-2.31, 8.28, 8.35], [-3.22, 10.53, 8.49], [1.13, 1.82, 8.42], [1.14, 6.19, 8.32], [1.2, 10.52, 8.42], [5.57, 1.77, 8.32], [5.56, 6.16, 8.27], [3.4, 9.55, 9.75], [7.83, 0.82, 9.8], [-0.99, 5.18, 9.66], [-0.98, 9.53, 9.75], [3.35, 0.81, 9.58], [3.34, 5.23, 9.46], [4.27, 11.73, 10.18], [-0.11, 3.09, 10.17], [-0.1, 7.39, 9.97], [-0.12, 11.79, 9.86], [4.25, 3.13, 9.61], [4.26, 7.41, 9.75], [-3.12, 9.44, 10.56], [1.3, 0.95, 10.55], [1.27, 5.19, 10.35], [1.25, 9.57, 10.53], [5.66, 0.94, 10.36], [5.42, 5.18, 10.32], [-2.24, 11.76, 10.63], [2.23, 3.11, 10.46], [2.15, 7.31, 10.49], [2.02, 11.87, 10.59], [6.36, 3.12, 10.47], [-2.31, 7.21, 10.5], [-2.95, 10.66, 12.71], [2.89, 0.08, 12.56], [-1.5, 8.06, 12.53], [-0.01, 10.62, 12.53], [1.46, 13.14, 12.72], [-0.04, 5.39, 12.5], [1.45, 8.03, 12.62], [2.9, 10.58, 12.56], [-4.39, 13.14, 12.54], [1.42, 2.69, 12.61], [2.91, 5.34, 12.42], [4.36, 8.03, 12.45], [4.36, 2.77, 12.46], [5.89, 5.39, 12.66], [7.31, 2.67, 12.59], [-1.48, 9.76, 13.74], [-0.03, 12.34, 13.76], [-0.03, 7.11, 13.68], [1.45, 9.76, 13.78], [2.93, 12.31, 13.79], [1.45, 4.49, 13.66], [2.91, 7.11, 13.68], [4.36, 9.72, 13.76], [-2.94, 12.38, 13.8], [2.91, 1.84, 13.71], [4.38, 4.49, 13.66], [5.82, 7.16, 13.7], [5.83, 1.84, 13.73], [-1.45, 4.43, 13.68], [-0.02, 1.78, 13.74], [-2.94, 8.84, 14.95], [-1.45, 11.48, 14.97], [-1.47, 6.22, 14.9], [-0.03, 8.85, 14.94], [1.44, 11.45, 14.98], [-0.02, 3.6, 14.92], [1.45, 6.21, 14.87], [2.91, 8.84, 14.94], [4.35, 11.49, 14.99], [1.44, 0.95, 14.95], [2.93, 3.61, 14.87], [4.35, 6.21, 14.87], [4.36, 0.97, 14.96], [5.83, 3.57, 14.9], [7.31, 0.94, 14.96], [-1.48, 7.96, 16.18], [-0.02, 10.58, 16.23], [-0.01, 5.35, 16.14], [1.44, 7.97, 16.18], [2.9, 10.57, 16.22], [1.46, 2.72, 16.16], [2.91, 5.35, 16.13], [4.37, 7.96, 16.18], [-2.93, 10.59, 16.23], [-1.46, 13.22, 16.21], [4.37, 2.71, 16.16], [5.83, 5.35, 16.15], [1.44, 13.21, 16.22], [7.29, 2.71, 16.16], [-4.39, 13.22, 16.21], [5.82, 7.08, 17.43], [-1.47, 9.72, 17.49], [-1.48, 4.47, 17.4], [-0.0, 7.08, 17.42], [1.44, 9.72, 17.48], [0.0, 1.83, 17.4], [1.44, 4.45, 17.36], [2.9, 7.09, 17.42], [4.37, 9.71, 17.47], [-2.93, 12.33, 17.43], [2.91, 1.83, 17.42], [4.39, 4.44, 17.4], [0.0, 12.33, 17.51], [5.82, 1.82, 17.42], [2.9, 12.36, 17.47], [4.42, 0.95, 11.58]], "top_of_the_easiest_route_A": [[3.41, 12.78, 21.88], [-0.92, 4.05, 21.73], [-0.78, 8.61, 21.86], [-0.72, 12.82, 21.89], [3.56, 4.15, 21.72], [3.52, 8.7, 21.86], [2.47, 10.73, 22.03], [6.92, 1.78, 21.87], [-1.69, 6.35, 21.82], [-1.67, 10.73, 22.0], [2.73, 1.84, 21.8], [2.69, 6.47, 21.8], [-3.06, 12.84, 22.18], [1.31, 4.17, 22.2], [1.33, 8.51, 22.61], [1.31, 12.81, 22.71], [5.69, 4.06, 22.4], [-3.04, 8.52, 22.39], [-3.93, 10.73, 22.68], [0.44, 1.92, 22.49], [0.45, 6.37, 22.61], [0.4, 10.7, 22.89], [4.8, 1.92, 22.72], [4.85, 6.37, 22.59], [-1.47, 6.17, 18.58], [-0.01, 8.82, 18.67], [0.01, 3.61, 18.57], [1.44, 6.21, 18.6], [2.9, 8.77, 18.66], [1.45, 1.0, 18.62], [2.92, 3.53, 18.58], [4.36, 6.16, 18.62], [-2.94, 8.82, 18.68], [-1.48, 11.44, 18.7], [4.38, 0.95, 18.68], [5.82, 3.57, 18.63], [1.46, 11.47, 18.73], [7.29, 0.95, 18.64], [-4.36, 11.51, 18.67], [5.84, 5.3, 19.82], [-1.47, 7.9, 19.74], [-1.44, 2.77, 19.66], [-0.02, 5.35, 19.8], [1.44, 7.9, 19.91], [0.0, 0.12, 19.78], [1.45, 2.79, 19.82], [2.9, 5.27, 19.65], [4.34, 7.86, 19.83], [-2.95, 10.54, 19.85], [2.88, 0.1, 19.75], [4.37, 2.69, 19.84], [-0.01, 10.6, 19.94], [1.47, 13.24, 19.92], [2.97, 10.55, 19.71], [3.35, 9.65, 1.01], [7.76, 0.88, 0.94], [-1.03, 5.25, 0.84], [-1.06, 9.61, 0.97], [3.31, 0.84, 0.85], [3.34, 5.26, 0.8], [4.26, 11.87, 1.02], [-0.13, 3.1, 0.87], [-0.16, 7.5, 0.94], [-0.19, 11.88, 1.05], [4.19, 3.12, 0.88], [4.25, 7.52, 0.93], [-3.18, 9.68, 1.76], [1.21, 0.91, 1.69], [1.22, 5.28, 1.66], [1.21, 9.66, 1.86], [5.58, 0.92, 1.77], [5.59, 5.29, 1.66], [-2.31, 11.82, 1.86], [2.08, 3.04, 1.75], [2.1, 7.43, 1.8], [2.1, 11.82, 1.9], [6.48, 3.06, 1.77], [-2.3, 7.44, 1.8], [4.28, 12.76, 3.12], [-0.11, 3.98, 3.03], [-0.12, 8.34, 3.11], [-0.12, 12.75, 3.13], [4.27, 3.98, 3.02], [4.28, 8.35, 3.1], [3.41, 10.51, 3.2], [7.79, 1.75, 3.13], [-0.98, 6.11, 3.09], [-0.99, 10.5, 3.19], [3.38, 1.74, 3.1], [3.41, 6.11, 3.08], [-2.36, 12.69, 3.98], [2.03, 3.93, 3.89], [2.04, 8.3, 3.96], [2.03, 12.69, 3.99], [6.41, 3.93, 3.89], [-2.35, 8.3, 3.95], [-3.22, 10.54, 4.04], [1.16, 1.78, 3.98], [1.16, 6.17, 3.96], [1.15, 10.55, 4.05], [5.54, 1.78, 3.98], [5.54, 6.16, 3.95], [3.35, 9.63, 5.31], [7.74, 0.87, 5.27], [-1.03, 5.25, 5.23], [-1.04, 9.63, 5.32], [3.34, 0.86, 5.27], [3.34, 5.25, 5.21], [4.22, 11.86, 5.36], [-0.16, 3.11, 5.28], [-0.16, 7.48, 5.33], [-0.17, 11.86, 5.37], [4.21, 3.1, 5.25], [4.23, 7.49, 5.31], [-3.17, 9.68, 6.18], [1.2, 0.91, 6.14], [1.2, 5.3, 6.09], [1.21, 9.68, 6.18], [5.6, 0.9, 6.12], [5.61, 5.3, 6.07], [-2.3, 11.81, 6.24], [2.07, 3.05, 6.14], [2.07, 7.46, 6.17], [2.09, 11.81, 6.22], [6.48, 3.05, 6.13], [-2.3, 7.44, 6.18], [4.29, 12.74, 7.49], [-0.11, 3.98, 7.4], [-0.1, 8.35, 7.48], [-0.08, 12.73, 7.49], [4.28, 3.99, 7.34], [4.29, 8.36, 7.47], [3.41, 10.5, 7.61], [7.81, 1.74, 7.53], [-0.98, 6.12, 7.52], [-0.98, 10.49, 7.61], [3.39, 1.72, 7.47], [3.4, 6.14, 7.42], [-2.38, 12.65, 8.38], [2.0, 3.92, 8.22], [2.04, 8.3, 8.34], [2.08, 12.67, 8.36], [6.46, 3.93, 8.25], [-2.32, 8.28, 8.36], [-3.24, 10.53, 8.48], [1.13, 1.82, 8.4], [1.14, 6.18, 8.32], [1.17, 10.53, 8.43], [5.58, 1.77, 8.28], [5.55, 6.15, 8.28], [3.38, 9.54, 9.75], [7.79, 0.82, 9.72], [-1.0, 5.17, 9.68], [-0.99, 9.54, 9.76], [3.36, 0.82, 9.57], [3.33, 5.23, 9.45], [4.24, 11.72, 10.17], [-0.13, 3.07, 10.16], [-0.12, 7.39, 9.97], [-0.15, 11.82, 9.9], [4.27, 3.16, 9.49], [4.25, 7.41, 9.75], [-3.14, 9.44, 10.56], [1.19, 0.87, 10.47], [1.26, 5.17, 10.35], [1.24, 9.57, 10.54], [5.62, 0.94, 10.36], [5.4, 5.18, 10.34], [-2.28, 11.76, 10.62], [2.23, 3.1, 10.42], [2.14, 7.3, 10.49], [1.99, 11.9, 10.61], [6.31, 3.1, 10.46], [-2.32, 7.21, 10.5], [-2.95, 10.65, 12.72], [2.88, 0.05, 12.59], [-1.5, 8.06, 12.53], [-0.01, 10.64, 12.54], [1.49, 13.17, 12.71], [-0.02, 5.39, 12.51], [1.45, 8.03, 12.62], [2.9, 10.58, 12.56], [-4.38, 13.14, 12.53], [1.44, 2.65, 12.59], [2.92, 5.32, 12.42], [4.37, 8.02, 12.45], [4.42, 2.72, 12.51], [5.9, 5.38, 12.66], [7.32, 2.67, 12.58], [-1.48, 9.76, 13.74], [-0.02, 12.37, 13.74], [-0.02, 7.11, 13.68], [1.45, 9.76, 13.78], [2.92, 12.32, 13.78], [1.46, 4.48, 13.66], [2.92, 7.1, 13.68], [4.35, 9.72, 13.76], [-2.94, 12.38, 13.8], [2.91, 1.84, 13.79], [4.39, 4.48, 13.66], [5.82, 7.16, 13.7], [5.84, 1.83, 13.74], [-1.44, 4.42, 13.68], [-0.01, 1.79, 13.74], [-2.94, 8.84, 14.94], [-1.45, 11.48, 14.98], [-1.47, 6.22, 14.9], [-0.02, 8.85, 14.94], [1.43, 11.45, 14.97], [-0.01, 3.6, 14.92], [1.46, 6.21, 14.87], [2.92, 8.84, 14.94], [4.35, 11.49, 14.99], [1.44, 0.95, 14.97], [2.93, 3.62, 14.89], [4.36, 6.22, 14.88], [4.36, 0.96, 14.97], [5.84, 3.56, 14.9], [7.31, 0.95, 14.96], [-1.48, 7.96, 16.18], [-0.01, 10.58, 16.23], [-0.01, 5.35, 16.14], [1.44, 7.97, 16.18], [2.9, 10.58, 16.22], [1.46, 2.72, 16.16], [2.91, 5.34, 16.13], [4.37, 7.96, 16.18], [-2.93, 10.59, 16.23], [-1.46, 13.21, 16.21], [4.38, 2.71, 16.16], [5.83, 5.35, 16.15], [1.44, 13.21, 16.22], [7.29, 2.71, 16.16], [-4.39, 13.22, 16.21], [5.82, 7.08, 17.43], [-1.47, 9.72, 17.48], [-1.48, 4.47, 17.4], [-0.0, 7.09, 17.42], [1.44, 9.72, 17.48], [0.0, 1.83, 17.41], [1.44, 4.45, 17.36], [2.9, 7.09, 17.41], [4.37, 9.71, 17.47], [-2.93, 12.32, 17.44], [2.92, 1.83, 17.42], [4.39, 4.45, 17.41], [0.0, 12.33, 17.51], [5.82, 1.82, 17.43], [2.91, 12.36, 17.47], [3.52, 1.45, 11.39]]}, "notes_on_the_results": {"doubts": ["For O as an interstitial, at the interface: in r²SCAN, the cell without the defect is magnetic, which may be an artefact.", "For O as an interstitial, at the interface: the final single point at its lowest form is magnetic, which lowers it by 0.25 eV in r²SCAN, and it wasn't relaxed in that state.", "For O as an interstitial, at the interface: the final single point at its highest point along [100] is magnetic, which lowers it by 0.23 eV in r²SCAN, and it wasn't relaxed in that state.", "For O as an interstitial, at the interface: the final single point at its highest point along [010] is magnetic, which lowers it by 0.18 eV in r²SCAN, and it wasn't relaxed in that state.", "For O as an interstitial, in the perfect crystal: the final single point at its lowest form is magnetic, which lowers it by 0.09 eV in r²SCAN, and it wasn't relaxed in that state.", "r²SCAN gives CoSi moments here that are probably that functional's error, and which have moved its values at such interfaces by up to about 30%. So the other methods are the better guide."]}, "run_times": ["search for forms and paths on the learned potential PET-MAD (250 atoms): 6,271 s on 16 vCPUs (Intel Xeon).", "r²SCAN relaxations of forms, paths and saddles in the DFT code, 55 runs (250 atoms): 195 to 8,314 s each on 16 vCPUs (AMD EPYC, Intel Xeon, Intel Xeon Platinum 8488C).", "search for forms and paths on the learned potential PET-MAD, 15 runs (129 to 250 atoms): 4 to 8,477 s each on 8 vCPUs (AMD EPYC, Intel Xeon).", "r²SCAN single point, with a search for lower electronic states, in the DFT code, 24 runs (129 to 250 atoms): 60 to 819 s each on one H100.", "PBEsol stresses of the perfect crystal, for its lattice, in the DFT code (8 atoms): 11 s on 16 vCPUs (AMD EPYC).", "PBEsol single point, with a search for lower electronic states, in the DFT code, 8 runs (129 to 250 atoms): 25 to 59 s each on one H100.", "RPBE stresses of the perfect crystal, for its lattice, in the DFT code (8 atoms): 11 s on 16 vCPUs (AMD EPYC).", "RPBE single point, with a search for lower electronic states, in the DFT code, 8 runs (129 to 250 atoms): 28 to 72 s each on one H100.", "r²SCAN relaxations of forms, paths and saddles in the DFT code, 13 runs (129 atoms): 239 to 1,298 s each on 8 vCPUs (AMD EPYC, Intel Xeon).", "r²SCAN single point, with a search for lower electronic states, in the DFT code (128 atoms): 40 s on one H200.", "PBEsol single point, with a search for lower electronic states, in the DFT code (128 atoms): 23 s on one H200.", "RPBE single point, with a search for lower electronic states, in the DFT code (128 atoms): 27 s on one H200."]}